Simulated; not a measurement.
{"series": "The ideal strength of rock-salt ZrN in shear on (1 1 0) along [1 -1 0], by pressure", "what_changes": "the hydrostatic pressure", "about": "These values are gathered from the members' own records, and the series may have further members that aren't given here. A pair of members is compared in the methods that have both. The methods disagree on it if two put it in opposite orders, each by more than any stated margin, and it's otherwise too close to tell if one is within that margin. Signs are counted likewise. A percentage is null where the mean size is within the margin. Agreement between methods doesn't show that they're right.", "quantities": [{"quantity": "the peak stress, in GPa", "methods_and_checks": [{"for": ["-2 GPa", "4 GPa", "8 GPa"], "about": "The ideal strength is the first peak of the true stress against the engineering strain, along a path that keeps the cell's periodicity and the symmetry that the load leaves. It is an upper bound for a crystal with no defects, and real ones usually fail far below it. Each functional followed its own path in VASP 6.6.1 (a patched build). Values of this sort haven't been checked against measurements."}, {"for": ["0 GPa"], "about": "The ideal strength is the first peak of the true stress against the engineering strain, along a path that keeps the cell's periodicity and the symmetry that the load leaves. It is an upper bound for a crystal with no defects, and real ones usually fail far below it. Each functional followed its own path in VASP 6.6.1 (a patched build). On the cases calculated so far, the main method missed its check against published measurements, most of them taken from abstracts or at second hand: a crystal's lowest limit in shear differed from the stress at an indenter's first pop-in by 38% (1.9 GPa) at the median of 22 crystals, and was the higher in 12, and the order was right in 83% of the pairs whose measurements differ by over 30%."}], "members": [{"member": "-2 GPa", "note": "In r²SCAN the path becomes unstable at about 12.0% strain and 21.6 GPa, which is 86% of its highest stress, by a soft phonon at q = (1, 0, 0). Beyond that the crystal would leave this path. It may fail there, or turn into a less symmetric form that carries more, which wasn't followed.", "r2SCAN": 25.0, "PBEsol": 26.5, "RPBE": 21.1}, {"member": "0 GPa", "note": "In r²SCAN the path becomes unstable at about 12.0% strain and 22.5 GPa, which is 85% of its highest stress, by a soft phonon at q = (1, 0, 0). Beyond that the crystal would leave this path. It may fail there, or turn into a less symmetric form that carries more, which wasn't followed.", "r2SCAN": 26.3, "PBEsol": 27.9, "RPBE": 22.4}, {"member": "4 GPa", "note": "In r²SCAN the path becomes unstable at about 12.0% strain and 24.4 GPa, which is 84% of its highest stress, by a soft phonon at q = (1, 0, 0). Beyond that the crystal would leave this path. It may fail there, or turn into a less symmetric form that carries more, which wasn't followed.", "r2SCAN": 29.0, "PBEsol": 30.6, "RPBE": 25.0}, {"member": "8 GPa", "note": "In r²SCAN the path becomes unstable at about 12.0% strain and 26.2 GPa, which is 83% of its highest stress, by a soft phonon at q = (1, 0, 0). Beyond that the crystal would leave this path. It may fail there, or turn into a less symmetric form that carries more, which wasn't followed.", "r2SCAN": 31.6, "PBEsol": 33.3, "RPBE": 27.7}], "agreement": {"margin": 0.2, "all methods": {"on_each_member's_sign": {"agree": 4, "disagree": 0}, "on_each_pair's_order": {"agree": 6, "disagree": 0}}, "PBEsol against r2SCAN": {"on_each_member's_sign": {"agree": 4, "disagree": 0}, "on_each_pair's_order": {"agree": 6, "disagree": 0}, "mean_difference": 1.6, "mean_absolute_difference_as_percent_of_the_mean_size": 5.7, "mean_absolute_difference_in_changes_between_members_as_percent_of_their_mean_size": 2.7}, "RPBE against r2SCAN": {"on_each_member's_sign": {"agree": 4, "disagree": 0}, "on_each_pair's_order": {"agree": 6, "disagree": 0}, "mean_difference": -3.93, "mean_absolute_difference_as_percent_of_the_mean_size": 14.0, "mean_absolute_difference_in_changes_between_members_as_percent_of_their_mean_size": 1.3}}}, {"quantity": "the strain at the peak, in per cent", "methods_and_checks": [{"for": ["-2 GPa", "4 GPa", "8 GPa"], "about": "The ideal strength is the first peak of the true stress against the engineering strain, along a path that keeps the cell's periodicity and the symmetry that the load leaves. It is an upper bound for a crystal with no defects, and real ones usually fail far below it. Each functional followed its own path in VASP 6.6.1 (a patched build). Values of this sort haven't been checked against measurements."}, {"for": ["0 GPa"], "about": "The ideal strength is the first peak of the true stress against the engineering strain, along a path that keeps the cell's periodicity and the symmetry that the load leaves. It is an upper bound for a crystal with no defects, and real ones usually fail far below it. Each functional followed its own path in VASP 6.6.1 (a patched build). On the cases calculated so far, the main method missed its check against published measurements, most of them taken from abstracts or at second hand: a crystal's lowest limit in shear differed from the stress at an indenter's first pop-in by 38% (1.9 GPa) at the median of 22 crystals, and was the higher in 12, and the order was right in 83% of the pairs whose measurements differ by over 30%."}], "members": [{"member": "-2 GPa", "note": "In r²SCAN the path becomes unstable at about 12.0% strain and 21.6 GPa, which is 86% of its highest stress, by a soft phonon at q = (1, 0, 0). Beyond that the crystal would leave this path. It may fail there, or turn into a less symmetric form that carries more, which wasn't followed.", "r2SCAN": 17.5, "PBEsol": 17.5, "RPBE": 17.5}, {"member": "0 GPa", "note": "In r²SCAN the path becomes unstable at about 12.0% strain and 22.5 GPa, which is 85% of its highest stress, by a soft phonon at q = (1, 0, 0). Beyond that the crystal would leave this path. It may fail there, or turn into a less symmetric form that carries more, which wasn't followed.", "r2SCAN": 18.8, "PBEsol": 17.5, "RPBE": 17.5}, {"member": "4 GPa", "note": "In r²SCAN the path becomes unstable at about 12.0% strain and 24.4 GPa, which is 84% of its highest stress, by a soft phonon at q = (1, 0, 0). Beyond that the crystal would leave this path. It may fail there, or turn into a less symmetric form that carries more, which wasn't followed.", "r2SCAN": 21.0, "PBEsol": 21.0, "RPBE": 17.5}, {"member": "8 GPa", "note": "In r²SCAN the path becomes unstable at about 12.0% strain and 26.2 GPa, which is 83% of its highest stress, by a soft phonon at q = (1, 0, 0). Beyond that the crystal would leave this path. It may fail there, or turn into a less symmetric form that carries more, which wasn't followed.", "r2SCAN": 21.0, "PBEsol": 21.0, "RPBE": 21.0}], "agreement": {"margin": 2.0, "all methods": {"on_each_member's_sign": {"agree": 4, "disagree": 0}, "on_each_pair's_order": {"agree": 2, "disagree": 0, "too_close_to_tell": 4}}, "PBEsol against r2SCAN": {"on_each_member's_sign": {"agree": 4, "disagree": 0}, "on_each_pair's_order": {"agree": 4, "disagree": 0, "too_close_to_tell": 2}, "mean_difference": -0.325, "mean_absolute_difference_as_percent_of_the_mean_size": 1.7, "mean_absolute_difference_in_changes_between_members_as_percent_of_their_mean_size": 30.7}, "RPBE against r2SCAN": {"on_each_member's_sign": {"agree": 4, "disagree": 0}, "on_each_pair's_order": {"agree": 2, "disagree": 0, "too_close_to_tell": 4}, "mean_difference": -1.2, "mean_absolute_difference_as_percent_of_the_mean_size": 6.1, "mean_absolute_difference_in_changes_between_members_as_percent_of_their_mean_size": 92.9}}}]}